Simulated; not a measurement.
{"property": "local vibrational modes of a defect", "host": "bixbyite Sc₂O₃", "formula": "Sc2O3", "defect": "N on a site of O", "symbol": "N_O", "charge": "+4", "space_group_of_the_host": "Ia-3", "series": ["Local modes of an atom on a site of O in bixbyite Sc₂O₃", "Local modes of N_O in bixbyite Sc₂O₃, by charge", "Local modes of N_O(+4) across hosts"], "method": "Every value is calculated by DFT, and not measured, in the plane-wave PAW program VASP 6.6.1, and is in the meta-GGA r²SCAN unless it's under another method's name. The cell has 80 sites, on the lattice of r²SCAN in our DFT code, with one mean-value k-point, a cutoff of 500 eV and the PAW files N_GW_new, O_GW_new and Sc_sv_GW. Its charge has a uniform background, and its forces no correction for that. Each run began with a rough one in PBEsol, from neutral atoms, whose mismatch in charge can set off a BRMIX warning there. The form and spin that it starts from were the lowest at this charge in HSE06, in a search of many sites, shapes and spins in our DFT code, on an earlier build, in which this charge is stable for some Fermi levels. That leaves out states whose carrier spreads into the host's bands. Such a search misses a lower form in about 4% of cases. r²SCAN relaxed that start, and moved the light atom (N#1) by ±0.02 Å along three axes. The other force constants began as the perfect supercell's in r²SCAN, with guessed springs for new bonds. Those that a local mode needs were then calculated, by further moves along it, until at least 95% of it lay along calculated moves. That analysis is by our own code. To compare methods, the screened hybrid HSE06 and the GGAs PBEsol and RPBE were each set to relax the defect in that cell, and to move it there along the highest of those modes, up to three (only the highest of a degenerate set), allowing for a small change in their shape. All keep that one lattice. Each method's own would change its values. There is no dispersion term, spin–orbit coupling, temperature or zero-point expansion of the lattice.", "lab_check": "For modes of heavier atoms, r²SCAN passed a check against 45 measured lines in semiconductors, with none in an oxide. It found no mode for one. Its harmonic values of the rest were 2.0% off on average and 9% at worst, and its changes between defects in one host were 8% off, with the right sign in 269 of the 270 that were over 3%. HSE06 was about 2% off, and PBEsol and RPBE 3 to 4% too low. Over both H and heavier atoms, 45 isotope shifts were 4.6% off. Most of the measured lines were read in abstracts, reviews and tables, and no mode in a gap of the host's bands was among them.", "known_error": "In 95 defects in oxides, nitrides and other crystals with wide gaps, a cell of about twice this size changed local modes by 0.5% on average and 2.6% at most, but for one that relaxed otherwise. A 2×2×2 k-mesh changed those of about 120 defects by 0.2% on average and 3% at most. Harder PAW files at 950 eV changed 115 defects' modes by 0.5% on average and 7% at most. Moving every atom changed three defects' by at most 0.2%. A mode near a band's edge can count as local in one cell and not in another, and one can be missed if it's weakly localised, above all in a gap, or if it lies mostly on a displaced neighbour. Under 1,000 cm⁻¹ HSE06's values, which come from its forces, are now and then rough. ", "definitions": "A local mode here lies outside the perfect crystal's phonon bands (over 1% above their top, or in a gap and 2.5% clear of them), and has at least 30% of its kinetic energy on the light atoms and their neighbours. The defect's other atoms may have modes of their own, which are given apart, and only where they were calculated and lie over 2% above the bands. The point group is that of the atoms within about 3 Å of the defect, to 0.05 Å. Modes that it makes degenerate are given as one, at their mean, since the cell's shape and its k-points can split them, and can lower the point group too. Wavenumbers are harmonic unless they're called anharmonic, and are for each element's commonest isotope. Whether a mode shows in infrared absorption or Raman scattering isn't calculated. A light atom's force constants and own wavenumbers are with every other atom held, along its three principal axes, and aren't lines of a spectrum. Its quartiles are those of the wavenumbers among which its kinetic energy along that axis is shared once all atoms move. Inside the host's bands these are rough, since they rest mostly on the perfect crystal's force constants, and are no sharp lines. A small v is a vacancy.", "structure_in_r²SCAN": {"shape": "One N lies between the sites, with 2 O at 1.36 to 1.37 Å and 4 Sc at 2.43 to 2.81 Å. A 4-fold site of O is empty, 1.98 Å from the N.", "point_group": "C1", "atoms_Å": {"N#1": "0.000 0.000 0.000", "O#2": "0.425 1.126 -0.629", "O#3": "-1.105 -0.462 -0.658", "Sc#4": "-0.481 -2.304 0.592", "Sc#5": "2.340 0.817 0.584", "Sc#6": "-0.371 0.402 -2.543", "Sc#7": "-0.465 0.455 2.731"}, "largest_force_left_eV/Å": 0.004}, "electrons_in_r²SCAN": {"net_spin_μB": 1, "moments_in_the_atoms'_spheres_μB": {"N#1": 0.53, "O#2": 0.13, "O#3": 0.12}, "least_gap_within_one_spin_at_the_k_point_eV": 2.47, "energies_of_other_net_spins_above_it_unrelaxed_eV": {"3 μB": 4.13}}, "top_of_the_host's_phonon_bands_in_r²SCAN": "703 cm⁻¹, from the force constants of a perfect cell of 160 sites. Those lack the long-range field of the longest longitudinal optical waves, which may lie higher, or in a gap. Without that field a gap among the optical bands can also close, and a mode in it then isn't listed.", "local_modes": [{"r²SCAN_wavenumber_cm⁻¹": 1097, "degeneracy": 1, "lies": "56% above the host's phonon bands", "shares_of_its_kinetic_energy": {"N#1": 0.59, "O#2": 0.25, "O#3": 0.16}, "moves_for_a_longest_of_1": {"N#1": "0.33 -0.52 0.79", "O#2": "0.08 0.48 -0.36", "O#3": "-0.37 -0.05 -0.31"}, "changes_of_bonds_with_those_moves": {"N#1–O#2": 1.28, "N#1–O#3": 0.94, "N#1–Sc#4": -0.64, "N#1–Sc#5": -0.33, "N#1–Sc#6": 0.91, "N#1–Sc#7": -0.64}, "direction_of_N#1's_move": "19° from a ⟨111⟩ direction", "isotopes_in_r²SCAN": [{"change": "¹⁵N in place of ¹⁴N at N#1", "wavenumber_cm⁻¹": 1076, "shift_cm⁻¹": -21.5}], "by_method_cm⁻¹": {"r²SCAN": 1097, "HSE06": 1172, "PBEsol": 1083, "RPBE": 1065}, "methods'_range_as_%_of_their_mean": 9.6}, {"r²SCAN_wavenumber_cm⁻¹": 947, "degeneracy": 1, "lies": "35% above the host's phonon bands", "motion": "N#1 moves to and fro between O#2 and O#3, lengthening one distance as it shortens the other: an asymmetric stretch.", "shares_of_its_kinetic_energy": {"N#1": 0.59, "O#3": 0.23, "O#2": 0.14}, "moves_for_a_longest_of_1": {"N#1": "0.74 0.67 0.11", "O#2": "-0.16 -0.38 0.18", "O#3": "-0.48 -0.18 -0.28", "Sc#6": "0.04 0.04 0.00"}, "changes_of_bonds_with_those_moves": {"N#1–O#2": -1.18, "N#1–O#3": 1.46, "N#1–Sc#4": 0.78, "N#1–Sc#5": -0.95, "N#1–Sc#6": 0.11}, "direction_of_N#1's_move": "7° from a ⟨110⟩ direction", "isotopes_in_r²SCAN": [{"change": "¹⁵N in place of ¹⁴N at N#1", "wavenumber_cm⁻¹": 928, "shift_cm⁻¹": -18.8}], "by_method_cm⁻¹": {"r²SCAN": 947, "HSE06": 1048, "PBEsol": 956, "RPBE": 922}, "methods'_range_as_%_of_their_mean": 13.1}], "light_atoms_in_r²SCAN": [{"atom": "N#1", "neighbours_Å": {"O#2": 1.358, "O#3": 1.367, "Sc#4": 2.427, "Sc#5": 2.546, "Sc#6": 2.601, "Sc#7": 2.807}, "principal_axes": [{"axis": "-0.34 0.53 -0.78", "force_constant_eV/Å²": 40.1, "own_wavenumber_cm⁻¹": 882, "quartiles_cm⁻¹": [470, 1100, 1100]}, {"axis": "0.75 0.65 0.12", "force_constant_eV/Å²": 29.0, "own_wavenumber_cm⁻¹": 751, "quartiles_cm⁻¹": [210, 950, 950]}, {"axis": "0.57 -0.54 -0.61", "force_constant_eV/Å²": 2.92, "own_wavenumber_cm⁻¹": 238, "quartiles_cm⁻¹": [200, 230, 250]}]}], "bonds_by_method_Å": {"mean from N#1 to O#2 and O#3": {"r²SCAN": 1.363, "HSE06": 1.344, "PBEsol": 1.36, "RPBE": 1.373}}, "host_crystal": {"primitive_cell_Å": ["4.9169 4.9169 4.9169", "4.9169 -4.9169 -4.9169", "-4.9169 4.9169 -4.9169"], "supercell_matrices": {"80 sites": [[1, 0, 1], [0, 1, 1], [-1, -1, 0]]}}, "run_times": ["r²SCAN relaxation, force constants and local modes, in VASP, in the small cell (80 atoms): 4,230 s on 16 vCPUs (Intel Xeon).", "HSE06 relaxation and displacements, in VASP, in the small cell (80 atoms): 6,978 s on 32 vCPUs (AMD EPYC).", "PBEsol relaxation and displacements, in VASP, in the small cell (80 atoms): 1,663 s on 16 vCPUs (AMD EPYC).", "RPBE relaxation and displacements, in VASP, in the small cell (80 atoms): 1,022 s on 16 vCPUs (AMD EPYC).", "r²SCAN single point at another spin, in VASP, in the small cell (80 atoms): 277 s on 16 vCPUs (Intel Xeon)."]}